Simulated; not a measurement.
{"formula": "MnSb3", "space_group": "Pnma", "property": "Bader charges", "method": {"name": "r²SCAN, with Bader's analysis of the density", "program": "our DFT code", "known_error": "In our tests on over 100 crystals, our DFT code's and VASP's mean charges of an element differed by 0.01 e in the median, and by about 0.3 e at most, in perchlorates, where our DFT code's match a calculation with all the electrons."}, "notes": ["Sites are numbered by element in the order of the structure's list, and are given only where an element's atoms differ by 0.05 e or more.", "A Bader charge is not an oxidation state: in a salt it's usually smaller, and in an alloy it also counts how the atoms share the space.", "Our own script averages the atoms' charges, and gives any maximum of the density on a bond between two like atoms of a non-metal or metalloid to those atoms.", "Electrons between the atoms, as in an electride, count as an atom's unless the density has a maximum there.", "The values leave out spin–orbit coupling.", "The remaining notes are on the crystal's structure and ground state.", "r²SCAN can give a metal moments that are too large, or that the real one lacks, and can choose the wrong order."], "caution": "The crystal's structure or ground state is in some doubt; see the notes after the results.", "values": {"mean_charges_e": {"Mn": 0.66, "Sb": -0.22}, "charges_of_unlike_sites_e": {"Sb1": -0.07, "Sb2": -0.37, "Sb3": -0.22}, "mean_basin_volumes_Å3": {"Mn": 14.4, "Sb": 32.1}}, "structure": {"cell": {"a": 18.327, "b": 4.245, "c": 5.692}, "sites": [["Mn", "4c", 0.1622, 0.25, 0.1799], ["Sb", "4c", 0.0188, 0.25, 0.3371], ["Sb", "4c", 0.2967, 0.25, 0.9666], ["Sb", "4c", 0.3797, 0.25, 0.3968]], "relaxed_in": "r²SCAN", "starting_structure": "a guess, made by putting other elements into a known structure and scaling its cell"}, "ground_state": {"method": "r²SCAN", "program": "our DFT code", "energy_above_hull_meV_per_atom": 79, "magnetic_order": "ferromagnetic"}, "notes_on_the_results": {"notes": ["The remaining notes are on the crystal's structure and ground state.", "The crystal's relaxation moved far from the starting structure.", "Another structure of this formula, one built by analogy with a form of FeSb₃, in space group Im-3, lies 24 meV per atom below the crystal."]}, "run_times": {"this_property": ["Our DFT code, r²SCAN single point with Bader charges (16 atoms, 256 k-points, spin-polarised): 2.4 min on 16 vCPUs (Intel Xeon)."]}}